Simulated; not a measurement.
{"series": "The size of Ni on a site of Zn in crystals with a gap, at the charge 0", "what_changes": "the host", "about": "These values are gathered from the members' own records, and the series may have further members that aren't given here. A pair of members is compared in the methods that have both. The methods disagree on it if two put it in opposite orders, each by more than any stated margin, and it's otherwise too close to tell if one is within that margin. Signs are counted likewise. A percentage is null where the mean size is within the margin. Agreement between methods doesn't show that they're right.", "quantities": [{"quantity": "the relaxation volume, in Å³", "methods_and_checks": ["Plane-wave PAW DFT, from supercells' stresses, with each method on its own lattice. Against measurements, and as a share of their mean size, HSE06 missed the volumes of 12 dopants in Si, Ge, GaAs and diamond by 20% on average, the pressure shifts of 16 levels in Si, Ge, GaAs and InP by 19%, and the traceless dipoles of 6 defects in Si and diamond by 26%, with every clear sign right. Most of those levels' shifts are largely the band's own. No other host was checked, and so no oxide or nitride."], "members": [{"member": "wurtzite ZnO", "HSE06": -0.2, "DD-r²SCAN": 0.0, "r²SCAN": -0.4}, {"member": "zinc-blende ZnS", "HSE06": -1.8, "DD-r²SCAN": -1.3, "r²SCAN": -2.9}, {"member": "zinc-blende ZnSe", "HSE06": -2.1, "DD-r²SCAN": -1.7, "r²SCAN": -3.3}, {"member": "zinc-blende ZnTe", "HSE06": -3.6, "DD-r²SCAN": -3.4, "r²SCAN": -5.9}], "agreement": {"margin": 0.7, "all methods": {"on_each_member's_sign": {"agree": 3, "disagree": 0, "too_close_to_tell": 1}, "on_each_pair's_order": {"agree": 5, "disagree": 0, "too_close_to_tell": 1}}, "DD-r²SCAN against HSE06": {"on_each_member's_sign": {"agree": 3, "disagree": 0, "too_close_to_tell": 1}, "on_each_pair's_order": {"agree": 5, "disagree": 0, "too_close_to_tell": 1}, "mean_difference": 0.325, "mean_absolute_difference_as_percent_of_the_mean_size": 16.9, "mean_absolute_difference_in_changes_between_members_as_percent_of_their_mean_size": 10.5}, "r²SCAN against HSE06": {"on_each_member's_sign": {"agree": 3, "disagree": 0, "too_close_to_tell": 1}, "on_each_pair's_order": {"agree": 5, "disagree": 0, "too_close_to_tell": 1}, "mean_difference": -1.2, "mean_absolute_difference_as_percent_of_the_mean_size": 62.3, "mean_absolute_difference_in_changes_between_members_as_percent_of_their_mean_size": 61.0}}}]}